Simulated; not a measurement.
{"formula": "Nb2V3Rh", "space_group": "P6_3/mmc", "property": "orbital make-up of the electronic states", "method": {"name": "r²SCAN, with Löwdin's projections of the states", "program": "our DFT code", "known_error": "In our tests on 61 crystals, our DFT code and VASP agreed within 0.05 eV on a centre and 1 point on a share nine times in ten, but another choice of orbitals often changes a share by 10 to 60% of itself, and typically moves a centre by 0.1 eV, or by 0.3 for an early metal's d and 0.7 for a metal's p."}, "notes": ["Our DFT code projects the states on free atoms' orbitals, made orthogonal by Löwdin's method, and our own script averages over energy, so counts and shares are approximate.", "A shell's centre is the mean energy of the middle 80% of its filled states, over all its element's atoms, and its marks are the means around their 10% and 90% points. Its count includes its share of the bonds, so a formally empty shell has one too.", "Energies are from the Fermi level, and states are counted down to −12 eV, or −17 for Nb 4d and V 3d. A shell may have gaps between its marks, so its centre is a mean and needn't be a level. Weight in a distant band can pull a mark far out, and the centre too.", "Densities of states are of both spins, and are converged to about 5%, except beside narrow peaks and in dips. Those at the Fermi level are averaged over about 0.1 eV, so beside a steep edge they take in its tail.", "The rest of the states lies in shells that aren't named, such as most elements' outer s, or in no orbital, as between the atoms. Most metals' empty p shells aren't projected on, so their neighbours' counts and shares take in part of that weight."], "values": {"filled_shells": {"Nb 4d": {"electrons_per_atom": 4.2, "centre_eV": -1.99, "lower_mark_eV": -4.2, "upper_mark_eV": -0.5}, "V 3d": {"electrons_per_atom": 3.9, "centre_eV": -1.66, "lower_mark_eV": -3.9, "upper_mark_eV": -0.4}, "Rh 4d": {"electrons_per_atom": 8.1, "centre_eV": -3.63, "lower_mark_eV": -4.5, "upper_mark_eV": -1.6}}, "states_at_the_fermi_level_per_eV_per_atom": 0.93, "mean_states_per_eV_per_atom_in_ranges_from_the_fermi_level": {"−1.5 to 0 eV": 1.21, "−0.3 to 0 eV": 0.9, "0 to 0.3 eV": 0.95, "0 to 1.5 eV": 0.97}, "shares_at_the_fermi_level_percent": {"V 3d": 52, "Nb 4d": 29, "Rh 4d": 11, "the rest": 8}, "states_at_the_fermi_level_per_eV_per_atom_of_its_element": {"Nb 4d": 0.81, "V 3d": 0.98, "Rh 4d": 0.62}}, "structure": {"cell": {"a": 5.008, "c": 8.356}, "sites": [["Nb", "4f", "1/3", "2/3", 0.0565], ["V", "6h", 0.8283, 0.6566, 0.25], ["Rh", "2a", 0, 0, 0]], "relaxed_in": "r²SCAN", "starting_structure": "a guess, made by putting other elements into another crystal's structure, and relaxing or resizing it with learned potentials"}, "ground_state": {"method": "r²SCAN", "program": "our DFT code", "energy_above_hull_meV_per_atom": 0, "magnetic_order": "none"}, "notes_on_the_results": {"notes": ["Within 1.5 eV of the Fermi level the density of states, per eV and atom and averaged over about 0.1 eV, is highest (1.94) at −1.45 eV. It stays above half of that from −2.28 to −0.38 eV, which reaches beyond those 1.5 eV. Within 1.5 eV of the Fermi level it is lowest (0.44) at +1.25 eV."]}, "run_times": {"this_property": ["Our DFT code, r²SCAN single point with density of states (12 atoms, 320 k-points, 1,800-point k-mesh for the density of states): 16 s on 16 vCPUs (AMD EPYC)."]}}